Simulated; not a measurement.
{"formula": "Sr3Pd7Al2", "space_group": "R-3m", "property": "orbital make-up of the electronic states", "method": {"name": "r²SCAN, with Löwdin's projections of the states", "program": "our DFT code", "known_error": "In our tests on 61 crystals, our DFT code and VASP agreed within 0.05 eV on a centre and 1 point on a share nine times in ten, but another choice of orbitals often changes a share by 10 to 60% of itself, and typically moves a centre by 0.1 eV, or by 0.3 for an early metal's d and 0.7 for a metal's p."}, "notes": ["Our DFT code projects the states on free atoms' orbitals, made orthogonal by Löwdin's method, and our own script averages over energy, so counts and shares are approximate.", "A shell's centre is the mean energy of the middle 80% of its filled states, over all its element's atoms, and its marks are the means around their 10% and 90% points. Its count includes its share of the bonds, so a formally empty shell has one too.", "Energies are from the Fermi level, and states are counted down to −12 eV, or −17 for Al 3p. A shell may have gaps between its marks, so its centre is a mean and needn't be a level. Weight in a distant band can pull a mark far out, and the centre too.", "Densities of states are of both spins, and are converged to about 5%, except beside narrow peaks and in dips. Those at the Fermi level are averaged over about 0.1 eV, so beside a steep edge they take in its tail.", "The rest of the states lies in shells that aren't named, such as most elements' outer s, or in no orbital, as between the atoms. Most metals' empty p shells aren't projected on, so their neighbours' counts and shares take in part of that weight.", "The empty d shell of Sr is projected on for the shares, and not for the counts.", "The d shell of Sr is wide enough to take in part of the neighbours' states, so its weight at the Fermi level can be too high."], "values": {"filled_shells": {"Pd 4d": {"electrons_per_atom": 9.5, "centre_eV": -3.07, "lower_mark_eV": -4.5, "upper_mark_eV": -1.7}, "Al 3p": {"electrons_per_atom": 2.1, "centre_eV": -3.5, "lower_mark_eV": -5.8, "upper_mark_eV": -0.5}}, "states_at_the_fermi_level_per_eV_per_atom": 0.35, "mean_states_per_eV_per_atom_in_ranges_from_the_fermi_level": {"−1.5 to 0 eV": 0.42, "−0.3 to 0 eV": 0.36, "0 to 0.3 eV": 0.35, "0 to 1.5 eV": 0.42}, "shares_at_the_fermi_level_percent": {"Pd 4d": 28, "Al 3p": 23, "Sr 4d": 22, "the rest": 27}, "states_at_the_fermi_level_per_eV_per_atom_of_its_element": {"Sr 4d": 0.31, "Pd 4d": 0.17, "Al 3p": 0.49}}, "structure": {"cell": {"a": 5.683, "c": 25.116}, "sites": [["Sr", "3a", 0, 0, 0], ["Sr", "6c", 0, 0, 0.1407], ["Pd", "3b", 0, 0, 0.5], ["Pd", "18h", 0.1653, 0.8347, 0.4087], ["Al", "6c", 0, 0, 0.3323]], "relaxed_in": "r²SCAN", "starting_structure": "a guess, made by putting other elements into another crystal's structure, and relaxing or resizing it with learned potentials"}, "ground_state": {"method": "r²SCAN", "program": "our DFT code", "energy_above_hull_meV_per_atom": 0, "magnetic_order": "none"}, "notes_on_the_results": {"notes": ["Within 1.5 eV of the Fermi level the density of states, per eV and atom and averaged over about 0.1 eV, is highest (0.65) at −1.40 eV. Within 1.5 eV of the Fermi level it is lowest (0.33) at −0.70 eV."]}, "run_times": {"this_property": ["Our DFT code, r²SCAN single point with density of states, 2 runs (12 atoms, 8×8×8 k-mesh, 14×14×14 k-mesh for the density of states): 34 to 39 s each on 16 vCPUs (AMD EPYC).", "Of these, the runs added for the analysis of the shells (methods run: r²SCAN) used 10 vCPU-minutes.", "Of these, the runs added for the analysis of the Fermi level (methods run: r²SCAN) used 9.1 vCPU-minutes.", "A calculation may also rest on runs that weren't added for it."]}}